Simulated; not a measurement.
{"formula": "Ca5SiO4(AsO4)2", "space_group": "P2_12_12_1", "property": "effective masses", "method": {"name": "r²SCAN without spin–orbit coupling or phonons, as the bare bands' conductivity masses, averaged over each edge's carriers at 300 K", "program": "The DFT code and BoltzTraP2 26.3.1", "known_error": "We have no test on bands as narrow as its holes', whose masses depend strongly on the functional, and whose real carriers often hop as small polarons, while in our tests the electrons' masses of 12 semiconductors were 8% off HSE06's."}, "notes": ["A carrier's mass is the harmonic mean over directions.", "The distance to the next band is the least at one k-point, among the states within 0.1 eV of the edge.", "A density-of-states mass gives the effective density of states at 300 K, and can lie under the conductivity mass where a band isn't parabolic.", "Values are capped at 50 mₑ. A heavier mass is only rough, and the interpolation's noise can make it far too light.", "Coordinates of k are in the reciprocal axes of the conventional cell.", "The remaining notes are on the crystal's structure and ground state.", "The gap in r²SCAN is typically 20 to 30% too narrow, by our tests."], "caution": "Some of these results are doubtful; see the notes after them.", "structure": {"cell": {"a": 6.807, "b": 10.293, "c": 15.708}, "sites": [["Ca", "4a", 0.0765, 0.1568, 0.3573], ["Ca", "4a", 0.0949, 0.172, 0.6485], ["Ca", "4a", 0.1129, 0.5683, 0.3373], ["Ca", "4a", 0.1225, 0.5646, 0.6557], ["Ca", "4a", 0.2044, 0.191, 0.9955], ["Si", "4a", 0.1006, 0.8647, 0.3229], ["As", "4a", 0.1049, 0.8739, 0.6788], ["As", "4a", 0.2232, 0.5788, 0.9957], ["O", "4a", 0.0235, 0.0916, 0.506], ["O", "4a", 0.0205, 0.7723, 0.4007], ["O", "4a", 0.0346, 0.7763, 0.5979], ["O", "4a", 0.0622, 0.4729, 0.2054], ["O", "4a", 0.069, 0.4831, 0.7941], ["O", "4a", 0.1567, 0.765, 0.2451], ["O", "4a", 0.1595, 0.7738, 0.7604], ["O", "4a", 0.1841, 0.5745, 0.4971], ["O", "4a", 0.1883, 0.3525, 0.4067], ["O", "4a", 0.2057, 0.3571, 0.5901], ["O", "4a", 0.2138, 0.0513, 0.8612], ["O", "4a", 0.2132, 0.0327, 0.1393]], "relaxed_in": "r²SCAN", "starting_structure": "a guess, made by putting other elements into another crystal's structure, and relaxing or resizing it with learned potentials"}, "values": {"electron_mass_mₑ": 0.54, "electron_masses_by_direction_mₑ": {"along b": 0.51, "along c": 0.55, "along a": 0.56}, "electron_density_of_states_mass_mₑ": 0.53, "effective_density_of_conduction_states_at_300_K_per_cm3": 9.8e+18, "conduction_bottom_at": "Γ", "distance_to_the_next_conduction_band_eV": 0.43, "hole_mass_mₑ": "over 50", "hole_masses_by_direction_mₑ": {"along b": 40, "along a": 41, "along c": "over 50"}, "hole_density_of_states_mass_mₑ": 22, "effective_density_of_valence_states_at_300_K_per_cm3": 2.6e+21, "valence_top_at": "zone-boundary point k = (0, 0.5, 0.5)", "distance_to_the_next_valence_band_eV": 0.0}, "ground_state": {"method": "r²SCAN", "program": "dft", "energy_above_hull_meV_per_atom": 0, "magnetic_order": "none"}, "notes_on_the_results": {"notes": ["Holes, whose edge lies at the zone-boundary point k = (0, 0.5, 0.5): 39.8 mₑ along b, 41.2 along a and 140 along c, with a harmonic mean of 53. Their density-of-states mass, with all bands and valleys, is 21.9 mₑ. Two bands meet at the edge, to within 5 meV.", "HSE06 puts the valence top at zone-boundary point k = (0, 0.5, 0), so the holes' masses may differ from these."]}, "run_times": {"this_property": ["r²SCAN single point with band energies, 7 runs (80 atoms, 12 k-points): from 26 s (bands at 1 k-point) to 17 min (bands at 320 k-points) on 16 vCPUs (Intel Xeon), summing to 48 min.", "BoltzTraP2, band interpolation and Boltzmann transport (80 atoms, 14 bands, 236 irreducible k-points): 6 s on 4 vCPUs (AMD EPYC).", "Together these used 13 vCPU-hours."]}}